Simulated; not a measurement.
{"property": "how strain changes a point defect's energies", "host": "zinc-blende BAs", "formula": "BAs", "defect": "C on a site of As", "symbol": "C_As", "method": "Plane-wave PAW DFT, in a supercell of 256 sites with one k-point away from Γ, Gaussian smearing of 0.01 eV and no symmetry, at 0 K and without vibrations, dispersion or spin–orbit coupling. Each charge starts from its own lowest site, structure and spin, which a search of many sites, rebonded shapes and random moves had found in r²SCAN and HSE06, without strain and with an older build. HSE06 relaxed the atoms to 0.005 eV/Å without strain, and to 0.01 at each strain of the series. DD-r²SCAN and r²SCAN each moved the atoms again, without strain. Each method has its own lattice and elastic constants, and its cutoff's middle is 390 eV in HSE06, 450 eV in DD-r²SCAN and 450 eV in r²SCAN. DD-r²SCAN is a dielectric-dependent global hybrid on r²SCAN, whose 10.7% of exact exchange is the inverse of r²SCAN's optical permittivity. G₀W₀ gives only the slope of the host's gap, on r²SCAN's orbitals and lattice and among 6×6×6 k-points. Each relaxed cell was searched for lower electronic states. A strained one starts from the unstrained structure and magnetic order, so another form may come lower under strain. Dipoles come from the stress less the perfect supercell's, averaged over the defect's own symmetry. Charged formation energies have Kumagai and Oba's correction, with r²SCAN's static permittivity and its slope in the strain. Their dipoles take the band edge's own slope, in place of the program's estimated offset.", "known_error": "Against measurements, and as a share of their mean size, HSE06 missed the volumes of 12 dopants in Si, Ge, GaAs and diamond by 20% on average, the pressure shifts of 16 levels in Si, Ge, GaAs and InP by 19%, and the traceless dipoles of 6 defects in Si and diamond by 26%, with every clear sign right. Most of those levels' shifts are largely the band's own. No other host was checked, and so no oxide or nitride.", "definitions": "Strain and stress are positive in tension. The conventional cell's a lies along x and its b in the plane of x and y, and tensors are listed as xx, yy, zz, yz, xz and xy. The elastic dipole is minus the formation energy's slope in the strain, with the atoms' chemical potentials fixed. The relaxation volume is that energy's slope in the pressure, where 1 Å³ is 6.24 meV/GPa. It's the crystal's change of volume at a fixed number of sites. An atom's listed neighbours are only its nearest, and may leave out bonds that are over about a tenth longer. A charged defect's values depend on where its electrons go, and have the Fermi level tied to the valence band's top unless they name the conduction band. Where a strain splits either edge, dipoles and slopes take its mean, while the series takes the highest valence state and the lowest conduction one. Under biaxial strain the crystal is a film on the named plane with a free face, and under uniaxial stress a bar along the named direction with free sides, both by linear elasticity.", "notes": [], "host_crystal": {"space_group": "F-43m", "a_b_c_Å": {"HSE06": [4.771, 4.771, 4.771], "DD-r²SCAN": [4.773, 4.773, 4.773], "r²SCAN": [4.785, 4.785, 4.785]}, "volume_per_atom_Å3": {"HSE06": 13.58, "DD-r²SCAN": 13.6, "r²SCAN": 13.69}, "bulk_modulus_GPa": {"HSE06": 146, "DD-r²SCAN": 145, "r²SCAN": 140}, "elastic_constants_in_HSE06_GPa": {"C11": 296, "C12": 71, "C44": 160}, "band_gap_eV": {"HSE06": 1.82, "DD-r²SCAN": 1.87, "r²SCAN": 1.38}, "gap_under_pressure_meV_per_GPa": {"HSE06": -6.7, "DD-r²SCAN": -6.5, "r²SCAN": -7.0, "G₀W₀": -5.5}, "dipole_to_add_per_unit_charge_for_the_conduction_band_in_HSE06_eV": [-1.0, -1.0, -1.0, 0.0, 0.0, 0.0]}, "states": [{"charge": -1, "net_spin_μB": 0, "structure_in_HSE06": {"point_group_within_0.04_Å": "-43m", "in_words": "One C has 4 B at 1.72 Å, and lies on a site of As, which in the perfect crystal has 4 neighbours at a mean 2.07 Å. The host's other largest moves are B by 0.35 Å, B by 0.35 Å, B by 0.35 Å and B by 0.35 Å.", "nearest_atoms_Å": ["C 0.00 0.00 0.00", "B 0.99 -0.99 0.99", "B -0.99 0.99 0.99", "B -0.99 -0.99 -0.99", "B 0.99 0.99 -0.99"]}, "Bader_charges_and_volumes_in_HSE06": "C -1.91 e and 14.0 Å³; the perfect host's As -0.20 e and 18.5 Å³; the perfect host's B +0.20 e and 8.7 Å³", "elastic_dipole_eV": {"HSE06": [-15.5, -15.5, -15.5, 0.0, 0.0, 0.0], "DD-r²SCAN": [-15.2, -15.2, -15.2, 0.0, 0.0, 0.0], "r²SCAN": [-14.9, -14.9, -14.9, 0.0, 0.0, 0.0]}, "relaxation_volume_Å3": {"HSE06": -17.0, "DD-r²SCAN": -16.8, "r²SCAN": -17.0}, "relaxation_volume_with_the_Fermi_level_at_the_conduction_band_Å3": {"HSE06": -15.9, "DD-r²SCAN": -15.8, "r²SCAN": -15.9}, "slopes_of_the_formation_energy": {"meV_per_%_of_biaxial_strain": {"(0 0 1)": {"HSE06": 235, "DD-r²SCAN": 234, "r²SCAN": 229}}, "meV_per_%_of_strain_under_uniaxial_stress": {"[1 1 0]": {"HSE06": 116, "DD-r²SCAN": 115, "r²SCAN": 113}}}}], "agreement_of_the_methods": "Each of the defect's volumes and slopes has 3 methods. Of the 4 that aren't close to zero, they agree on every sign, and their range is a median 2% of the largest size.", "series_in_HSE06": {"hydrostatic_pressure": {"volume_change_%": [-1.5, 0.0, 1.5], "pressure_GPa": [2.26, 0.0, -2.11], "band_gap_eV": [1.804, 1.819, 1.834], "charge_-1": {"change_in_formation_energy_meV": [-237, 0, 228], "mean_distance_from_C_to_its_4_nearest_B_Å": [1.709, 1.717, 1.725]}}, "biaxial_strain_on_(0 0 1)": {"strain_%": [-2.0, -1.0, 0.0, 1.0, 2.0], "stress_GPa": [-7.17, -3.45, 0.0, 3.2, 6.18], "volume_change_per_unit_strain": 1.52, "band_gap_eV": [1.547, 1.685, 1.819, 1.603, 1.396], "rise_of_the_valence_top_beyond_its_mean_slope_meV": [111, 53, 0, 99, 195], "what_spin–orbit_coupling_would_add_to_that_rise_meV": [-2, -1, 0, -33, -47], "charge_-1": {"change_in_formation_energy_meV": [-601, -293, 0, 131, 257], "mean_distance_from_C_to_its_4_nearest_B_Å": [1.702, 1.71, 1.717, 1.724, 1.731]}}, "uniaxial_stress_along_[1 1 0]": {"strain_%": [-1.0, 0.0, 1.0], "stress_GPa": [-3.36, 0.0, 3.17], "volume_change_per_unit_strain": 0.75, "band_gap_eV": [1.709, 1.819, 1.705], "rise_of_the_valence_top_beyond_its_mean_slope_meV": [70, 0, 48], "what_spin–orbit_coupling_would_add_to_that_rise_meV": [-26, 0, -14], "charge_-1": {"change_in_formation_energy_meV": [-189, 0, 65], "mean_distance_from_C_to_its_4_nearest_B_Å": [1.713, 1.717, 1.72]}}}, "run_times": ["HSE06 relaxation and search for lower states of the perfect supercell, in the DFT code (256 atoms): 41 s on one H200.", "HSE06 relaxation and search for lower states, in the DFT code (256 atoms): 42 s on one H200.", "HSE06 relaxations and searches for lower states under strain of the perfect supercell, in the DFT code, 3 runs (256 atoms): 79 to 138 s each on one H200.", "HSE06 relaxations and searches for lower states under strain, in the DFT code (256 atoms): 293 s on one H200.", "DD-r²SCAN relaxation and search for lower states of the perfect supercell, in the DFT code (256 atoms): 54 s on one H200.", "DD-r²SCAN relaxation and search for lower states, in the DFT code (256 atoms): 56 s on one H200.", "r²SCAN relaxation and search for lower states of the perfect supercell, in the DFT code (256 atoms): 276 s on 16 vCPUs (AMD EPYC).", "r²SCAN relaxation and search for lower states, in the DFT code (256 atoms): 287 s on 16 vCPUs (Intel Xeon)."]}